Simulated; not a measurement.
{"material": "P-6m2 TaN(11-20) on P2₁ HfZrO₄(102) [ferroelectric hafnia (210)]", "family": "metals on semiconductors and insulators", "design": {"substrate": "HfZrO4 P2_1", "film": "TaN P-6m2", "fit": 1}, "method": "One abrupt interface between two stoichiometric slabs in vacuum, at 0 K, with the film strained to the substrate. Indices are on the axes of each space group's standard setting. Each crystal was relaxed beforehand in r²SCAN+rVV10 in VASP. The learned potential PET-MAD ranked its faces and endings, and with D3 chose the arrangement, and but for magnetic metals and some other magnets set the film's thinning and inner displacements and each slab's far face, which DFT holds as they are. r²SCAN+rVV10 in our DFT code (PAW, 480 eV, dipole correction) relaxed up to 6 Å on each side of the interface, and the same atoms of each slab alone, for up to three pairs of endings. The values are those of the pair with the highest work of separation less the cost of its two cuts, which is the potential's less what the bare slabs gain in DFT. Band edges are those of the unstrained bulk crystals in HSE06, plus any spin–orbit shift from r²SCAN in VASP, lined up by the atoms' potentials in each slab's middle, and followed to the interface along any field there.", "check_against_measurements": {"summary": "The barriers were compared with published measurements on 249 pairs, whatever face was measured and with a pair's two barriers related by its measured gap, and were 0.45 eV off for electrons and 0.53 for holes (root mean square), with the largest misses on wide gaps. Their differences between two substrates under one metal beat predicting none, though for electrons only narrowly without the gaps of over 5 eV, but those between two metals on one substrate didn't: they were 0.44 eV off against 0.38, though 70% of those measured at 0.2 eV or more had the right sign. The works were compared with those of 62 pairs, mostly from liquid drops on ceramics or glass and then raised by 28% (the median by which the solid metals' calculated surface energies exceed their liquids' measured surface tensions), and were 0.76 J/m² too high on average, most of all on nitrides, SiC and diamond, and their differences were worse than predicting none (1.04 against 0.54 J/m²). The dipole is unchecked. Where two metals' barriers were calculated to differ by 0.65 eV or more, the measured difference was typically a third of that, so a ranking of metals is the calculation's, and may not hold in real contacts. The 25 electron barriers that were calculated at 0.6 eV or less, with 1.5 eV or more for holes, were 0.5 eV too low on average. About a fifth of the library was added after this comparison: most of its magnets, ordered alloys and semimetals, every crystal of over 24 atoms, and those with Pr, Nd or a noble gas. Eleven electron barriers with those metals, seven of them Cr's, were then 0.77 eV off, or 0.43 without Cr on BN, which was 2.2 eV too low. Three more were stopped unfinished.", "properties": {"electron barrier": {"bar": "missed, with an error in a change of substrate of 0.63 eV, against a bar of 0.40 and 1.31 for predicting no change", "least_change_taken_as_resolved": "0.65 eV"}, "hole barrier": {"bar": "missed, with an error in a change of substrate of 0.80 eV, against a bar of 0.40 and 1.71 for predicting no change", "least_change_taken_as_resolved": "0.8 eV"}}, "failed": {"a barrier's change between two metals on one substrate": "an error of 0.44 eV, against a bar of 0.40 and 0.38 for predicting no change", "work of separation": "an error in a change of 1.04 J/m², against a bar of 0.45 and 0.54 for predicting no change"}}, "known_limit": "Against measurements of liquid metals on crystals with a gap, this method's works of separation did worse than predicting no change. They are those of ideal, clean faces, and can be many times the measured ones, above all on diamond, SiC and nitrides.", "warnings": ["HfZrO₄ is a small ordered cell, which stands for a crystal whose mixed atoms are usually disordered. Its gap and band edges may differ from a random one's by a few tenths of an eV.", "Nothing tests how far the two crystals would react in time, or whether this interface could be grown. Other faces, endings or oxygen contents can give very different values."], "substrate": {"formula": "HfZrO4", "space_group": "P2_1", "lattice_lengths_A": [5.039, 5.06, 5.247], "face": "(102)", "cells_in_the_ending": 1, "outer_planes_before_relaxing": "ZrO, HfO₂ at 0.4 Å, O₃ at 0.9 Å, HfO at 1.3 Å", "on_the_relaxed_bare_face": "each element's outermost atom lies at a depth of 0.0 Å for O, 0.7 Å for Hf and 0.8 Å for Zr", "hse06_gap_eV": 5.72, "r2scan_rvv10_gap_without_spin_orbit_coupling_eV": 4.6, "spin_orbit_coupling_included": true, "bare_ionisation_energy_eV": 7.65, "bare_electron_affinity_eV": 1.93}, "film": {"formula": "TaN", "space_group": "P-6m2", "lattice_lengths_A": [2.931, 2.931, 2.881], "face": "(11-20)", "cells_in_the_ending": 1, "outer_planes_before_relaxing": "TaN, TaN at 1.5 Å, TaN at 2.9 Å", "on_the_relaxed_bare_face": "each element's outermost atom lies at a depth of 0.0 Å for Ta and 0.1 Å for N", "note": "The lattice lengths are the unstrained crystal's, and the bare levels the strained film's.", "bare_work_function_eV": 4.76}, "fit": "4 cells of TaN(11-20) on 1 of HfZrO₄(102), with [1-100] along [010], in 57.5 Å² and 160 atoms; the film is strained by −0.3% and −1.4% in the plane and +0.4% along its normal", "values": {"electron_barrier_eV": 1.24, "hole_barrier_eV": 4.48, "work_of_separation_J_per_m2": 2.28, "shortest_distance_across_A": 1.97, "interface_dipole_eV": 1.59}, "standard_errors": {}, "definitions": {"electron_barrier_eV": "The substrate's conduction edge less the Fermi level.", "hole_barrier_eV": "The Fermi level less the substrate's valence edge.", "work_of_separation_J_per_m2": "The energy to part the interface into two relaxed slabs, with the film still strained.", "shortest_distance_across_A": "The shortest distance between an atom of the substrate and one of the film.", "interface_dipole_eV": "How far joining raises the film's levels against the substrate's, from where a common vacuum level puts them."}, "search": ["the learned potential PET-MAD, with D3's dispersion, relaxed 32 placings, and has a work of separation of 2.93 J/m² for this one", "HfZrO₄ ends, before relaxing and in one cell of its face, in ZrO, HfO₂ at 0.4 Å, O₃ at 0.9 Å, HfO at 1.3 Å", "TaN ends, before relaxing and in one cell of its face, in TaN, TaN at 1.5 Å, TaN at 2.9 Å", "HfZrO₄'s indices are on its ordered cell's axes, and its (102) is the (210) face of its parent ferroelectric hafnia"], "other_endings": [], "bonding": "shortest distance across 1.97 Å (Ta–O, the film's atom first); contacts within 1.17 times their covalent radii and 0.7 Å of both atoms' shortest: Ta–O 7.0 per nm² at 1.97–2.07 Å, N–Hf 1.7 per nm² at 2.20 Å, N–Zr 1.7 per nm² at 2.24 Å", "structure": {"cell_A": [[5.06, 0.0, 0.0], [0.0, 11.364, 0.0], [0.0, 0.0, 43.2]], "symbols": "O Zr Hf O O O O O O Hf Zr O O Zr Hf O O O O O O Hf Zr O O Zr Hf O O O O O O Hf Zr O O Zr Hf O O O O O O Hf Zr O O Zr Hf O O O O O O Hf Zr O O Zr Hf O O O O O O Hf Zr O O Zr Hf O O O O O O Hf Zr O O Zr Hf O O O O O O Hf Zr O Ta N Ta N Ta N Ta N Ta N Ta N Ta N Ta N Ta N Ta N Ta N Ta N Ta N Ta N Ta N Ta N Ta N Ta N Ta N Ta N Ta N Ta N Ta N Ta N Ta N Ta N Ta N Ta N Ta N Ta N Ta N Ta N", "substrate_atoms": 96, "positions_from_the_learned_potential_A": [[4.17, 6.34, 6.61], [2.98, 5.01, 7.42], [4.89, 10.66, 7.3], [3.86, 0.82, 6.63], [3.68, 9.04, 7.4], [1.1, 8.94, 7.57], [4.1, 3.39, 7.6], [1.58, 3.36, 7.68], [1.57, 0.05, 8.0], [2.76, 1.75, 8.03], [4.93, 7.43, 8.13], [1.62, 6.2, 8.33], [4.12, 10.9, 9.1], [2.41, 9.54, 9.01], [0.18, 3.65, 9.29], [4.08, 5.52, 9.14], [3.9, 2.05, 9.71], [1.35, 1.99, 9.92], [3.73, 8.04, 9.84], [1.19, 8.0, 10.04], [1.83, 4.45, 10.34], [2.45, 6.37, 10.36], [0.04, 0.49, 10.68], [1.76, 10.67, 10.65], [4.41, 3.86, 11.35], [2.59, 2.76, 11.44], [5.04, 8.24, 11.71], [4.31, 10.13, 11.72], [3.78, 6.53, 12.01], [1.25, 6.46, 12.17], [3.78, 1.19, 12.22], [1.25, 1.12, 12.37], [1.8, 8.88, 12.65], [2.52, 10.78, 12.67], [5.04, 4.94, 12.96], [1.83, 3.84, 12.98], [4.36, 8.28, 13.73], [2.51, 7.18, 13.75], [5.05, 1.33, 14.04], [4.34, 3.24, 14.07], [3.78, 11.0, 14.34], [1.25, 10.93, 14.49], [3.78, 5.66, 14.54], [1.25, 5.59, 14.7], [1.8, 1.99, 14.97], [2.52, 3.89, 15.0], [5.04, 9.41, 15.29], [1.83, 8.31, 15.31], [4.36, 1.39, 16.06], [2.51, 0.29, 16.08], [5.05, 5.8, 16.37], [4.34, 7.71, 16.39], [3.78, 4.1, 16.67], [1.25, 4.03, 16.82], [3.78, 10.13, 16.87], [1.25, 10.06, 17.03], [1.8, 6.46, 17.3], [2.52, 8.36, 17.32], [5.04, 2.51, 17.61], [1.83, 1.41, 17.64], [4.36, 5.86, 18.38], [2.51, 4.76, 18.41], [5.05, 10.27, 18.7], [4.34, 0.81, 18.72], [3.78, 8.57, 18.99], [1.25, 8.5, 19.15], [3.78, 3.24, 19.2], [1.25, 3.15, 19.42], [1.75, 10.94, 19.7], [2.53, 1.45, 19.63], [0.01, 6.97, 19.87], [1.85, 5.9, 19.97], [4.27, 10.37, 20.72], [2.52, 9.19, 20.72], [5.02, 3.35, 21.04], [4.33, 5.26, 21.01], [3.74, 1.74, 21.32], [1.21, 1.62, 21.63], [3.86, 7.7, 21.45], [1.33, 7.52, 21.83], [1.63, 4.11, 22.06], [2.63, 5.83, 21.93], [5.02, 0.08, 22.23], [1.75, 10.29, 22.29], [4.01, 3.6, 23.13], [2.41, 2.33, 23.18], [0.02, 7.78, 23.33], [4.3, 9.63, 23.35], [3.62, 6.37, 23.68], [0.95, 6.25, 24.5], [3.73, 0.78, 23.64], [1.3, 0.65, 24.39], [1.41, 8.85, 24.53], [2.67, 10.44, 24.15], [4.55, 4.75, 24.72], [1.26, 3.39, 24.54], [4.11, 9.09, 36.59], [0.54, 10.51, 36.54], [1.45, 9.09, 35.25], [3.15, 10.51, 35.23], [4.0, 9.09, 33.73], [0.62, 10.51, 33.72], [1.46, 9.09, 32.28], [3.14, 10.51, 32.27], [3.99, 9.09, 30.79], [0.61, 10.51, 30.81], [1.46, 9.09, 29.36], [3.14, 10.51, 29.33], [3.97, 9.08, 27.82], [0.63, 10.52, 27.84], [1.5, 9.04, 26.49], [3.05, 10.5, 26.37], [4.11, 0.57, 36.59], [0.54, 1.98, 36.54], [1.45, 0.57, 35.25], [3.15, 1.98, 35.23], [4.0, 0.56, 33.73], [0.62, 1.98, 33.72], [1.46, 0.56, 32.28], [3.14, 1.98, 32.27], [3.99, 0.56, 30.79], [0.61, 1.98, 30.81], [1.46, 0.56, 29.34], [3.15, 1.98, 29.34], [3.96, 0.57, 27.8], [0.65, 1.99, 27.86], [1.49, 0.62, 26.41], [3.06, 1.97, 26.51], [4.11, 3.41, 36.59], [0.54, 4.83, 36.54], [1.45, 3.41, 35.25], [3.15, 4.82, 35.23], [4.0, 3.4, 33.73], [0.62, 4.82, 33.72], [1.46, 3.41, 32.28], [3.14, 4.82, 32.27], [4.0, 3.41, 30.79], [0.62, 4.82, 30.82], [1.49, 3.4, 29.37], [3.18, 4.82, 29.34], [4.02, 3.4, 27.79], [0.71, 4.83, 27.92], [1.55, 3.43, 26.47], [3.16, 4.84, 26.41], [4.11, 6.25, 36.59], [0.54, 7.67, 36.54], [1.45, 6.25, 35.25], [3.15, 7.66, 35.23], [4.0, 6.25, 33.73], [0.62, 7.67, 33.72], [1.46, 6.25, 32.28], [3.14, 7.67, 32.27], [4.0, 6.24, 30.8], [0.61, 7.67, 30.82], [1.49, 6.24, 29.37], [3.16, 7.67, 29.36], [4.02, 6.25, 27.83], [0.65, 7.65, 27.89], [1.55, 6.25, 26.42], [3.07, 7.66, 26.56]], "relaxed_positions_A": [[4.17, 6.34, 6.61], [2.98, 5.01, 7.42], [4.89, 10.66, 7.3], [3.86, 0.82, 6.63], [3.68, 9.04, 7.4], [1.1, 8.94, 7.57], [4.1, 3.39, 7.6], [1.58, 3.36, 7.68], [1.57, 0.05, 8.0], [2.76, 1.75, 8.03], [4.93, 7.43, 8.13], [1.62, 6.2, 8.33], [4.12, 10.9, 9.1], [2.41, 9.54, 9.01], [0.18, 3.65, 9.29], [4.08, 5.52, 9.14], [3.9, 2.05, 9.71], [1.35, 1.99, 9.92], [3.73, 8.04, 9.84], [1.19, 8.0, 10.04], [1.83, 4.45, 10.34], [2.45, 6.37, 10.36], [0.04, 0.49, 10.68], [1.76, 10.67, 10.65], [4.41, 3.86, 11.35], [2.59, 2.76, 11.44], [5.04, 8.24, 11.71], [4.31, 10.13, 11.72], [3.78, 6.53, 12.01], [1.25, 6.46, 12.17], [3.78, 1.19, 12.22], [1.25, 1.12, 12.37], [1.8, 8.88, 12.65], [2.52, 10.78, 12.67], [5.04, 4.94, 12.96], [1.83, 3.84, 12.98], [4.36, 8.28, 13.73], [2.51, 7.18, 13.75], [5.05, 1.33, 14.04], [4.34, 3.24, 14.07], [3.78, 11.0, 14.34], [1.25, 10.93, 14.49], [3.78, 5.66, 14.54], [1.25, 5.59, 14.7], [1.8, 1.99, 14.97], [2.52, 3.89, 15.0], [5.04, 9.41, 15.29], [1.83, 8.31, 15.31], [4.36, 1.39, 16.06], [2.51, 0.29, 16.08], [5.05, 5.8, 16.37], [4.34, 7.71, 16.39], [3.78, 4.1, 16.67], [1.25, 4.03, 16.82], [3.78, 10.13, 16.87], [1.25, 10.06, 17.03], [1.8, 6.46, 17.3], [2.52, 8.36, 17.32], [5.04, 2.51, 17.61], [1.83, 1.41, 17.64], [4.36, 5.86, 18.38], [2.51, 4.76, 18.41], [5.05, 10.27, 18.7], [4.34, 0.81, 18.72], [3.78, 8.57, 18.99], [1.25, 8.5, 19.15], [3.78, 3.24, 19.2], [1.24, 3.14, 19.41], [1.78, 10.94, 19.66], [2.53, 1.46, 19.67], [0.02, 6.96, 19.91], [1.85, 5.87, 19.95], [4.31, 10.36, 20.7], [2.55, 9.2, 20.74], [5.01, 3.35, 21.08], [4.32, 5.25, 20.99], [3.77, 1.71, 21.3], [1.24, 1.61, 21.63], [3.84, 7.68, 21.43], [1.31, 7.49, 21.8], [1.6, 4.11, 22.09], [2.64, 5.82, 21.98], [5.06, 0.06, 22.26], [1.79, 10.27, 22.27], [3.98, 3.62, 23.07], [2.42, 2.33, 23.22], [0.02, 7.76, 23.33], [4.3, 9.62, 23.28], [3.62, 6.38, 23.66], [0.98, 6.28, 24.43], [3.73, 0.76, 23.63], [1.27, 0.52, 24.33], [1.36, 8.9, 24.53], [2.73, 10.41, 24.18], [4.59, 4.75, 24.78], [1.14, 3.21, 24.55], [4.08, 9.1, 36.62], [0.51, 10.51, 36.56], [1.42, 9.1, 35.27], [3.12, 10.51, 35.25], [3.97, 9.09, 33.76], [0.6, 10.51, 33.74], [1.44, 9.09, 32.3], [3.12, 10.51, 32.29], [3.96, 9.1, 30.81], [0.58, 10.52, 30.82], [1.43, 9.1, 29.37], [3.11, 10.52, 29.33], [3.92, 9.09, 27.83], [0.55, 10.53, 27.83], [1.44, 9.02, 26.5], [2.94, 10.52, 26.37], [4.08, 0.57, 36.62], [0.51, 1.99, 36.56], [1.42, 0.57, 35.27], [3.12, 1.99, 35.25], [3.97, 0.57, 33.76], [0.6, 1.99, 33.74], [1.44, 0.57, 32.3], [3.12, 1.99, 32.29], [3.96, 0.57, 30.8], [0.59, 1.98, 30.82], [1.42, 0.57, 29.34], [3.13, 1.98, 29.34], [3.9, 0.57, 27.8], [0.58, 1.99, 27.86], [1.4, 0.64, 26.38], [3.02, 1.95, 26.47], [4.08, 3.41, 36.62], [0.51, 4.83, 36.56], [1.42, 3.41, 35.27], [3.12, 4.83, 35.25], [3.97, 3.41, 33.76], [0.6, 4.83, 33.74], [1.44, 3.41, 32.3], [3.12, 4.83, 32.29], [3.97, 3.41, 30.81], [0.59, 4.83, 30.84], [1.45, 3.41, 29.38], [3.15, 4.83, 29.34], [3.98, 3.4, 27.82], [0.64, 4.84, 27.95], [1.5, 3.48, 26.49], [3.11, 4.84, 26.46], [4.08, 6.25, 36.62], [0.51, 7.67, 36.56], [1.42, 6.25, 35.27], [3.12, 7.67, 35.25], [3.97, 6.25, 33.76], [0.6, 7.67, 33.74], [1.44, 6.25, 32.3], [3.12, 7.67, 32.29], [3.97, 6.25, 30.81], [0.59, 7.68, 30.83], [1.45, 6.25, 29.37], [3.13, 7.68, 29.35], [3.98, 6.26, 27.83], [0.59, 7.66, 27.88], [1.5, 6.19, 26.43], [3.05, 7.7, 26.53]], "largest_force_eV_per_A": 0.02}, "run_times": ["structure search with the learned potential PET-MAD and D3 (160 atoms): 352 s on 16 vCPUs (AMD EPYC).", "r²SCAN+rVV10 potentials and edges of a bulk crystal in our DFT code (12 atoms): 9 s on 16 vCPUs (AMD EPYC).", "HSE06 band edges of a bulk crystal in our DFT code (12 atoms): 15 s on 16 vCPUs (Intel Xeon).", "r²SCAN+rVV10 relaxation of a slab in our DFT code, 3 runs (64 to 160 atoms): 136 to 953 s each on 16 vCPUs (Intel Xeon).", "r²SCAN+rVV10 single point of a slab in our DFT code, 3 runs (64 to 160 atoms): 61 to 446 s each on 16 vCPUs (Intel Xeon)."]}